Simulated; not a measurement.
{"series": "Wet etching by H₃O⁺ (hydrolysis), with 3 further water molecules: Al(OH)₂(H₂O) bound to an element of group V", "what_changes": "the group that leaves", "about": "These values are gathered from the members' own records, and the series may have further members that aren't given here. A pair of members is compared in the methods that have both. The methods disagree on it if two put it in opposite orders, each by more than any stated margin, and it's otherwise too close to tell if one is within that margin. Signs are counted likewise. A percentage is null where the mean size is within the margin. Agreement between methods doesn't show that they're right.", "quantities": [{"quantity": "the free-energy barrier at 25 °C, in kJ/mol, as the largest rise from the separate reactants, their complex or an intermediate", "methods_and_checks": ["Each cluster is a free molecule, whose name gives the bond that breaks after a dash, or as atoms 1 and 2 of its SMILES, and one step's rate isn't a film's etch rate. The functionals' values are def2-TZVPD single points by PySCF 2.15.1, in SMD water unless another continuum is named, on B3LYP-D4's structures, which a learned potential proposed, and with B3LYP-D4's vibrations. Any CCSD(T) is Psi4 1.11's DLPNO, with MP2's correction to the basis limit and ωB97M-V's solvation. The separate reactants are the cluster alone, and the etchant with its waters, each at 1 mol/L but for water, which is pure. Every method's barrier is along the path whose top is the lowest found by ωB97M-V, though it may start from a minimum beside that path, and every method's highest free energy is on that same path, which needn't be the lowest by the other methods. These calculations missed their check against measurements. ωB97M-V's barriers are 13 kJ/mol (17%) off on average for molecules in water, and order 49 of 53 clearly different pairs rightly, but its differences are about as far off as the measured ones are large. Against films' etch rates it's 27 kJ/mol (30%) off for Si, Ge and their compounds, and 44 (54%) too low for metals' oxides. It orders only 24 of 35 clear pairs of films rightly, and wrongly makes nitride faster than silica in dilute HF, and Ge slower than Si in H₂O₂.", "A metal starts with at most four neighbours here, fewer than it has in many solids, and so may react far more easily than its film. Its levels include its uptake of water, which is taken to be fast, so they aren't like for like with a nonmetal's. It can take up only the case's own few waters, which it shares with any second metal, so it may still have too few.", "Water's own path also runs in such a bath, so a barrier above water's doesn't mean that this etchant slows the step."], "members": [{"member": "Al(OH)₂(H₂O)–NH₂", "note": "Hydrolysis. The cluster's form has NH₃(Al) and OH(Al) in place of the named form's NH₂(Al) and OH₂(Al), since none was found that is clearly lower by ωB97M-V.", "ωB97M-V": 38.4, "PBE0-D3(BJ)": 37.1, "r²SCAN-D4": 38.9, "LC-ωPBE-D3(BJ)": 40.9, "CCSD(T)": 40.5, "ωB97M-V in C-PCM": 37.8}, {"member": "Al(OH)₂(H₂O)–PH₂", "note": "Hydrolysis.", "ωB97M-V": 40.9, "PBE0-D3(BJ)": 31.3, "r²SCAN-D4": 28.2, "LC-ωPBE-D3(BJ)": 30.8, "CCSD(T)": 40.4, "ωB97M-V in C-PCM": 39.1}, {"member": "Al(OH)₂(H₂O)–AsH₂", "note": "Hydrolysis.", "ωB97M-V": 42.5, "ωB97M-V in C-PCM": 51.0}, {"member": "Al(OH)₂(H₂O)–SbH₂", "note": "Hydrolysis.", "ωB97M-V": 23.6, "PBE0-D3(BJ)": 41.8, "r²SCAN-D4": 33.1, "LC-ωPBE-D3(BJ)": 36.5, "ωB97M-V in C-PCM": 29.1}]}, {"quantity": "the path's highest free energy above the separate reactants at 25 °C, in kJ/mol", "methods_and_checks": ["Each cluster is a free molecule, whose name gives the bond that breaks after a dash, or as atoms 1 and 2 of its SMILES, and one step's rate isn't a film's etch rate. The functionals' values are def2-TZVPD single points by PySCF 2.15.1, in SMD water unless another continuum is named, on B3LYP-D4's structures, which a learned potential proposed, and with B3LYP-D4's vibrations. Any CCSD(T) is Psi4 1.11's DLPNO, with MP2's correction to the basis limit and ωB97M-V's solvation. The separate reactants are the cluster alone, and the etchant with its waters, each at 1 mol/L but for water, which is pure. Every method's barrier is along the path whose top is the lowest found by ωB97M-V, though it may start from a minimum beside that path, and every method's highest free energy is on that same path, which needn't be the lowest by the other methods. These calculations missed their check against measurements. ωB97M-V's barriers are 13 kJ/mol (17%) off on average for molecules in water, and order 49 of 53 clearly different pairs rightly, but its differences are about as far off as the measured ones are large. Against films' etch rates it's 27 kJ/mol (30%) off for Si, Ge and their compounds, and 44 (54%) too low for metals' oxides. It orders only 24 of 35 clear pairs of films rightly, and wrongly makes nitride faster than silica in dilute HF, and Ge slower than Si in H₂O₂.", "A metal starts with at most four neighbours here, fewer than it has in many solids, and so may react far more easily than its film. Its levels include its uptake of water, which is taken to be fast, so they aren't like for like with a nonmetal's. It can take up only the case's own few waters, which it shares with any second metal, so it may still have too few.", "Water's own path also runs in such a bath, so a barrier above water's doesn't mean that this etchant slows the step."], "members": [{"member": "Al(OH)₂(H₂O)–NH₂", "ωB97M-V": 31.7, "PBE0-D3(BJ)": 29.5, "r²SCAN-D4": 25.7, "LC-ωPBE-D3(BJ)": 37.6, "CCSD(T)": 35.6, "ωB97M-V in C-PCM": 22.3}, {"member": "Al(OH)₂(H₂O)–PH₂", "ωB97M-V": 33.3, "PBE0-D3(BJ)": 13.9, "r²SCAN-D4": 10.3, "LC-ωPBE-D3(BJ)": 24.1, "CCSD(T)": 35.9, "ωB97M-V in C-PCM": 24.0}, {"member": "Al(OH)₂(H₂O)–AsH₂", "ωB97M-V": 30.4, "ωB97M-V in C-PCM": 35.1}, {"member": "Al(OH)₂(H₂O)–SbH₂", "ωB97M-V": 13.8, "PBE0-D3(BJ)": 22.3, "r²SCAN-D4": 15.3, "LC-ωPBE-D3(BJ)": 26.6, "ωB97M-V in C-PCM": 15.6}]}]}